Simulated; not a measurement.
{"reaction": "Ir(EtCp)(CO)2 + CH3 → Ir(cyclo[C(CHCH3)CHCHCHCH])(CO)2 + CH4", "what": "Abstraction in the gas: CH3 takes H from C.", "abbreviations": {"EtCp": "ethylcyclopentadienyl, C7H9"}, "about": "One reaction of two uncharged molecules in the gas. The first is a precursor for atomic layer or chemical vapour deposition, a fragment of one or the product of its earlier exchanges, and the other a co-reactant, etchant, by-product or radical that it may meet. Such reactions run where doses overlap, and are only analogues of those on a surface. The reaction was listed by rule, so the same pair may react faster in another way, and its molecules may never have been made. Each is taken as a monomer, though some, such as BH3 and many of Al's, dimerise. Formulas show which atoms are joined, and no multiple bonds.", "method": {"program": "PySCF 2.15.1, in Gaussian basis sets with density fitting. Elements beyond Kr have scalar-relativistic core potentials, and lighter ones no relativity.", "search": "The learned potential OrbMol-v2 searched each molecule's shapes, conformers and spins. It sought the path from random guesses with the bonds half made, and by drawing the free molecules together, and followed each saddle down on both sides. Isomers of one complex are taken to interconvert freely.", "structures": "The lowest few forms of each molecule and the lowest path's saddles were relaxed in ωB97X-D3(BJ), in def2-TZVP with def2-SVP on C and H. So were that path's intermediates, and the reactants' complex and the deepest one where the potential binds them by over 34 kJ/mol, in one whole spin. That functional also gave the harmonic vibrations (by finite differences), the dipoles, the Mayer bond orders and the Hirshfeld charges, whose free atoms are spherical, spin-restricted Hartree–Fock ones.", "energies": "Single points on those structures in def2-TZVPD, with no counterpoise correction. ωB97M-V is the main method, and each molecule has the spin that is lowest in it. Open shells are unrestricted, and so is a singlet saddle, pair's complex or molecule with a partly filled d shell, where ωB97X-D3(BJ) finds that lower. Those states were tested for stability only in that functional, from which the others start. The d⁰ molecules of Cr, Ru and Os were tested too, unless a doubt says otherwise, but are taken as open shells only where all four functionals prefer that by 8 kJ/mol or more, since exact exchange favours it. Other singlet molecules are restricted and untested. r²SCAN has no exact exchange, and usually puts barriers too low. Spin–orbit coupling is left out, but for the levels of free O, OH and halogen atoms, which are from separate first-order PBE0 runs in our DFT code.", "thermal_terms": "Ideal gases at 1 bar, of rigid rotors with unscaled harmonic vibrations, each in one conformer. The entropy of modes under about 100 cm⁻¹ is damped by Grimme's formula. All the methods share these terms.", "rates": "Transition-state theory from the free reactants over each saddle, with Eckart's tunnelling. That is in series with their meeting, as hard spheres 5 Å across, and with the products' parting, by detailed balance with such a meeting (or for a single product, with its falling apart at kT/h). They're forward rates, in the limit of high pressure, with any complex in a steady state. An error of 10 kJ/mol changes one eightfold at 300 °C. The shared entropies' error can be tenfold too, and isn't in the spread."}, "known_errors": ["Against measurements on small molecules, ωB97M-V missed three of our five marks. Its reaction enthalpies are off by 7 kJ/mol on average (8%) in 27 cases with no transition metal, which passed, and by 20 (24%) in 14 with one, which missed. Its 16 rates of abstraction are off threefold on average, which passed. Its 12 other rates are off twentyfold, and their changes between like cases by 106%, which missed. The worst are its only two of transition metals: Ti(NMe2)4 with NH3 is ten million times too slow, for no known reason, and Fe(CO)4 with H2, which changes spin, 20,000 times too fast. Its 20 activation energies are off by 7 kJ/mol (42%), which missed. In that order CCSD(T), which lacks that Ti case, is off by 6%, 16%, elevenfold, eightfold and 21%. Four more cases have no calculated rate. Nearly all the rates are of silanes and germanes, and none is of Mo, W, Ru, Rh or Ir, nor of an exchange between centres, a silylation, an addition to an oxo or a transfer of O.", "In 47 random cases with a rate, most of them small, a separate search from other random starts gave one over ten times higher in 1 (2%), by 300,000 times, and over ten times lower in 2.", "DFT refines only the potential's lowest saddle for a stage, unless that fails. "], "molecules": {"Ir(EtCp)(CO)2": {"spin": "singlet", "reacting_bonds": ["C–H 1.10 Å, order 0.94"], "charges_e": ["Ir +0.04", "C -0.07"], "dipole_D": 3.84, "symmetry_number": 1}, "CH3": {"spin": "doublet", "dipole_D": 0.0, "symmetry_number": 6}, "Ir(cyclo[C(CHCH3)CHCHCHCH])(CO)2": {"spin": "doublet", "charges_e": ["Ir +0.05"], "dipole_D": 3.31, "symmetry_number": 1}, "CH4": {"spin": "singlet", "reacting_bonds": ["C–H 1.10 Å, order 1.00"], "dipole_D": 0.0, "symmetry_number": 12}}, "reaction_enthalpy_at_298_K_kJ_mol": {"ωB97M-V": -66.1, "PW6B95-D3(BJ)": -79.3, "PBE0-D3(BJ)": -72.9, "r²SCAN-D4": -75.0, "range": "13.2 kJ/mol, 18% of their mean size", "signs": "agree"}, "of_which_zero_point_kJ_mol": 2.1, "reaction_entropy_at_298_K_J_mol_K": 6.7, "ωB97M-V_reaction_free_energy_at_1_bar_kJ_mol": {"100 °C": -68.5, "200 °C": -68.8, "300 °C": -69.1, "400 °C": -69.3}, "paths": [{"whole_spin": "doublet", "tries": 208, "path": "The lowest found. A lower one may exist.", "stages": [{"saddle_between": "the reactants' complex and the products' complex, by descents on the potential, whose saddle is like this one", "imaginary_mode_cm-1": "1671i", "enthalpy_over_the_free_reactants_at_298_K_kJ_mol": {"ωB97M-V": 36.5, "PW6B95-D3(BJ)": 25.1, "PBE0-D3(BJ)": 20.3, "r²SCAN-D4": 18.0, "range": "18.5 kJ/mol, 74% of their mean size", "signs": "agree"}, "of_which_zero_point_kJ_mol": -2.8, "entropy_at_298_K_J_mol_K": -141.5, "parting": ["C–H 1.28 Å, order 0.55"], "forming": ["C–H 1.42 Å, order 0.49"], "charge_on_the_first_reactants_atoms_e": 0.01, "spin_on_them": 0.46, "structure_Å": "Ir 0.00 0.00 0.00; C 3.27 2.44 0.99; H 2.95 3.31 1.57; H 2.88 2.54 -0.04; H 4.37 2.46 0.94; C 2.79 1.14 1.61; H 3.26 0.93 2.59; H 3.28 0.21 0.88; C 1.32 0.95 1.66; C 0.31 1.86 1.27; H 0.47 2.86 0.86; C -0.98 1.28 1.57; H -1.95 1.77 1.41; C -0.78 0.00 2.14; H -1.55 -0.68 2.49; C 0.63 -0.24 2.12; H 1.13 -1.14 2.50; C 0.62 -1.55 -0.80; O 1.01 -2.53 -1.28; C -0.74 0.52 -1.62; O -1.21 0.87 -2.61; C 3.85 -0.75 0.00; H 3.46 -0.44 -0.97; H 4.93 -0.62 0.12; H 3.46 -1.71 0.35"}], "lowest_complexes_found": [{"what": "the reactants' complex", "enthalpy_over_the_free_reactants_at_298_K_kJ_mol": {"ωB97M-V": -4.2, "PW6B95-D3(BJ)": -5.2, "PBE0-D3(BJ)": -5.5, "r²SCAN-D4": -4.0, "range": "1.5 kJ/mol, of values near zero", "signs": "agree"}, "entropy_at_298_K_J_mol_K": -94.8, "parting": ["C–H 1.10 Å, order 0.94"], "forming": ["C–H 2.92 Å, order 0.00"], "charge_on_the_first_reactants_atoms_e": 0.01, "spin_on_them": 0.02}]}], "rates": {"°C": [100, 200, 300, 400], "log10_rate_constant_cm3_per_molecule_and_s": {"ωB97M-V": [-18.1, -17.2, -16.5, -16.0], "PW6B95-D3(BJ)": [-16.6, -16.0, -15.5, -15.1], "PBE0-D3(BJ)": [-15.9, -15.5, -15.1, -14.7], "r²SCAN-D4": [-15.7, -15.2, -14.9, -14.6], "range": [2.4, 2.0, 1.6, 1.4]}, "ωB97M-V_log10_chance_per_collision": [-8.8, -8.0, -7.4, -6.9], "ωB97M-V_limited_at_300_°C_by": "a saddle", "ωB97M-V_tunnelling_factor_at_the_highest_saddle": [7.5, 3.3, 2.2, 1.8]}, "run_times": ["search over shapes, conformers and spins, with the learned potential OrbMol-v2, 4 runs (4 to 21 atoms): 9 to 194 s each on 4 vCPUs (AMD EPYC, Intel Xeon).", "ωB97X-D3(BJ) relaxations and vibrations, and single points in four functionals, in PySCF, 2 runs (20 to 21 atoms): 3,504 to 4,526 s each on 8 vCPUs (AMD EPYC).", "ωB97X-D3(BJ) relaxations and vibrations, and single points in four functionals, in PySCF, 2 runs (4 to 5 atoms): 15 to 17 s each on 4 vCPUs (AMD EPYC).", "search for a reaction's path, with the learned potential OrbMol-v2, 2 runs (25 atoms): 524 to 684 s each on 16 vCPUs (Intel Xeon).", "ωB97X-D3(BJ) saddle search and vibrations, and single points in four functionals, in PySCF (25 atoms): 3,330 s on 16 vCPUs (AMD EPYC).", "ωB97X-D3(BJ) relaxation of a complex, its vibrations, and single points in four functionals, in PySCF (25 atoms): 4,594 s on 16 vCPUs (AMD EPYC)."]}